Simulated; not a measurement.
{"formula": "MnRhP2", "space_group": "Pmc2_1", "property": "magnetic ground state among collinear orders", "method": {"name": "r²SCAN", "program": "dft", "known_error": "On metals of V to Ni other than oxides and halides in our tests, it told rightly whether a magnet has a net moment or is an antiferromagnet in 82 of 96, made strong magnets' net moments 14% too large on average, and gave moments to 13 of 22 that have no magnetic order. Its competing phases and elements may have used any of our builds. Put on one zero, their energies agreed within 0.13 meV per atom in nine of ten, but about one magnetic run in fifty ended in another state."}, "notes": ["The moments are spins alone, and a site's is that within a sphere whose radius is about 0.4 of its atom's shortest bond.", "A label such as P1 counts that element's sites, in the structure's order.", "Plain r²SCAN's moments in the antiferromagnetic metals that we tested were about right where the measured ones are large, but 1 to 2 μB too high where those are about 2 μB or less. Plain r²SCAN also gives moments, small or large, to many metals that have no magnetic order."], "caution": "Some of these results are doubtful; see the notes after them.", "values": {"magnetic_order": "antiferromagnetic", "kind_of_order_is_decided_in_this_method": true, "net_moment_μB_per_formula_unit": 0.0, "site_moments_μB": {"Mn": [2.52, -2.52], "Rh": [0.05, -0.05], "P1": [0.07, -0.07], "P2": [0.1, -0.1]}, "list_of_orders": [{"order": "the ground state's order (spins opposed in none of the Mn–Mn pairs at 2.72 Å, none at 3.36 Å and all at 5.90 Å)", "energy_meV_per_magnetic_atom": -17.6}, {"order": "parallel spins", "energy_meV_per_magnetic_atom": 0}, {"order": "spins opposed in half of the Mn–Mn pairs at 2.72 Å, none at 3.36 Å and all at 5.90 Å", "energy_meV_per_magnetic_atom": 10.6}, {"order": "spins opposed in none of the Mn–Mn pairs at 2.72 Å, all at 3.36 Å and none at 5.90 Å", "energy_meV_per_magnetic_atom": 33}, {"order": "spins opposed in all of the Mn–Mn pairs at 2.72 Å, none at 3.36 Å and all at 5.90 Å", "energy_meV_per_magnetic_atom": 36}]}, "structure": {"cell": {"a": 3.372, "b": 5.919, "c": 5.367}, "sites": [["Mn", "2a", 0, 0.0405, 0], ["Rh", "2b", 0.5, 0.4409, 0.0017], ["P", "2a", 0, 0.3235, 0.3095], ["P", "2b", 0.5, 0.1646, 0.6992]], "relaxed_in": "r²SCAN", "starting_structure": "a guess, made by putting other elements into another crystal's structure, and relaxing or resizing it with learned potentials"}, "ground_state": {"method": "r²SCAN", "program": "dft", "energy_above_hull_meV_per_atom": 72}, "notes_on_the_results": {"notes": ["By their coarse meshes of k-points, the list's energies can be several meV off.", "Spins are parallel out to 5.37 Å, and opposed in all of the Mn–Mn pairs at 5.92 Å and in all at 6.07 Å. The spins form alternating (010) layers, 5.9 Å apart.", "This is the lowest state found from 18 collinear starts. The list's distances and energies, per Mn, are from rougher runs with fewer k-points, on the structure relaxed from parallel spins. With the two compared states relaxed and with the full k-points, this state lies 21 meV per Mn below parallel spins. The list leaves out further states, from +41 up."]}}